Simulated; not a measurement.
{"series": "Ordered monolayers: R = ethyl; R–COOH → RCOO* + ½ H₂", "what_changes": "the face", "about": "These values are gathered from the members' own records, and the series may have further members that aren't given here. A pair of members is compared in the methods that have both. The methods disagree on it if two put it in opposite orders, each by more than any stated margin, and it's otherwise too close to tell if one is within that margin. Signs are counted likewise. A percentage is null where the mean size is within the margin. Agreement between methods doesn't show that they're right.", "quantities": [{"quantity": "the energy of the equation, per molecule, in eV"}, {"quantity": "the change of work function, in eV", "methods_and_checks": ["Plane-wave PAW DFT in VASP 6.6.1, at 0 K with no vibrations. rev-vdW-DF2 relaxed the structures, and r²SCAN+rVV10, optB88-vdW and BEEF-vdW are single points on those. Each member's value is that of its density nearest to close packing, of up to three, leaving out any so crowded that a sparser layer is over 0.1 eV lower per molecule and lower even per area, and if possible any with an unbound molecule. Its note gives that density, which also moves its values. These calculations missed our marks against measured monolayers, as their changes of work function are off by 69 to 87%, mostly too negative, and their energies are unchecked. A second, harder search of 55 random layers found a packing over 0.1 eV lower for 3 of them, by up to 0.3 eV (16%). It moved their changes of work function, which depend strongly on the packing, by about 0.14 eV (12%) on average, and by up to 1.6 eV."], "members": [{"member": "bare Ag(111)", "note": "At 4.63 molecules per nm².", "r²SCAN+rVV10": -0.07, "BEEF-vdW": 0.08}, {"member": "bare Al(111)", "note": "At 4.84 molecules per nm². This slab is thin: in single points with six more planes, three layers bound 0.05 to 0.14 eV (3 to 4%) more weakly, and their changes of work function were up to 0.1 eV (8%) more negative.", "r²SCAN+rVV10": -1.9, "BEEF-vdW": -1.66}, {"member": "bare Au(111)", "note": "At 4.58 molecules per nm².", "r²SCAN+rVV10": -0.76, "BEEF-vdW": -0.63}, {"member": "bare Co(0001)", "note": "At 4.76 molecules per nm².", "r²SCAN+rVV10": -1.63, "BEEF-vdW": -1.4}, {"member": "bare Cu(100)", "note": "At 4.51 molecules per nm².", "r²SCAN+rVV10": -0.88, "BEEF-vdW": -0.66}, {"member": "bare Cu(111)", "note": "At 4.55 molecules per nm².", "r²SCAN+rVV10": -1.12, "BEEF-vdW": -0.89}, {"member": "bare Ir(111)", "note": "At 4.49 molecules per nm². ", "r²SCAN+rVV10": -2.14, "BEEF-vdW": -1.98}, {"member": "bare Mo(110)", "note": "At 4.77 molecules per nm². A carboxylate has bent over, and binds through its carbon too, with two single C–O bonds. Its dipole is unlike the upright form's.", "r²SCAN+rVV10": -0.97, "BEEF-vdW": -0.75}, {"member": "bare Ni(111)", "note": "At 4.81 molecules per nm².", "r²SCAN+rVV10": -1.41, "BEEF-vdW": -1.34}, {"member": "bare NiAl(110)", "note": "At 4.33 molecules per nm².", "r²SCAN+rVV10": -2.07, "BEEF-vdW": -1.83}, {"member": "bare Pt(111)", "note": "At 5.00 molecules per nm².", "r²SCAN+rVV10": -2.17, "BEEF-vdW": -1.98}, {"member": "bare Rh(111)", "note": "At 4.60 molecules per nm².", "r²SCAN+rVV10": -1.54, "BEEF-vdW": -1.4}, {"member": "bare Ru(0001)", "note": "At 4.54 molecules per nm².", "r²SCAN+rVV10": -1.65, "BEEF-vdW": -1.47}, {"member": "bare RuAl(110)", "note": "At 5.32 molecules per nm².", "r²SCAN+rVV10": -1.55, "BEEF-vdW": -1.38}, {"member": "bare Ta(110)", "note": "At 4.35 molecules per nm². A carboxylate has bent over, and binds through its carbon too, with two single C–O bonds. Its dipole is unlike the upright form's.", "r²SCAN+rVV10": -1.81, "BEEF-vdW": -1.51}, {"member": "bare TiN(100)", "note": "At 4.48 molecules per nm².", "r²SCAN+rVV10": 0.22, "BEEF-vdW": 0.26}, {"member": "bare W(110)", "note": "At 4.72 molecules per nm².", "r²SCAN+rVV10": -2.3, "BEEF-vdW": -2.03}], "agreement": {"margin": 0.3, "all methods": {"on_each_member's_sign": {"agree": 15, "disagree": 0, "too_close_to_tell": 2}, "on_each_pair's_order": {"agree": 95, "disagree": 0, "too_close_to_tell": 41}}}}]}